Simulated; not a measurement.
{"material": "amorphous Si₆₆Mg₁₈La₁₆ oxide", "family": "silicate, aluminate and oxynitride glasses", "design": {"Al": 0, "Mg": 18, "Sr": 0, "La": 16, "Y": 0, "Sc": 0, "Ta": 0, "Ti": 0, "nitrogen": 0}, "nominal_atomic_percent": {"Si": 24.09, "Mg": 6.57, "La": 5.84, "O": 63.5}, "method": "One small cell of this glass, which a learned potential quenched from the melt. r²SCAN in the DFT code relaxed the atoms without spin, in a cell whose volume the potential had set, and HSE06 was run on the result. A gap lies between a cell's highest filled and lowest empty levels at Γ, so tail and defect states count. The formation energy is from the elements' crystals and O₂ and N₂ molecules, with no correction. The quench is many orders of magnitude faster than any real melt's, and the glass has no hydrogen or pores, so a deposited film may be denser or lighter. This composition may crystallise or unmix when it is really melted.", "check_against_measurements": "None of these values has been checked against measurements.", "atoms_in_the_cell": {"La": 4, "Mg": 5, "O": 49, "Si": 19}, "shows_crystalline_order": false, "formation_energy_ev_per_atom": -3.041, "r2scan_gap_ev": 4.405, "hse06_gap_ev": 5.761, "relaxation": {"converged": true, "steps": 7, "energy_change_ev": -0.105, "largest_force_left_ev_per_angstrom": 0.044}, "structure_from_the_learned_potential": {"cubic_cell_side_angstrom": 10.31, "positions_angstrom": {"La": [[5.736, 1.084, 8.216], [2.8, 8.76, 6.005], [1.289, 1.896, 5.887], [9.549, 9.192, 7.138]], "Mg": [[1.224, 0.523, 9.011], [3.789, 1.087, 0.86], [10.177, 4.46, 3.139], [8.052, 3.949, 10.305], [2.491, 3.432, 2.812]], "O": [[5.879, 8.046, 9.688], [5.032, 4.109, 5.521], [8.112, 1.025, 3.855], [9.066, 6.532, 7.083], [3.067, 0.716, 4.845], [2.082, 8.456, 1.255], [2.651, 8.126, 3.872], [1.328, 5.695, 7.392], [1.522, 10.12, 7.19], [0.439, 8.976, 9.509], [9.762, 7.74, 1.39], [3.827, 9.989, 2.445], [1.876, 3.919, 10.07], [7.146, 4.316, 4.016], [7.382, 10.221, 6.264], [5.458, 0.17, 0.175], [3.523, 4.392, 8.059], [4.893, 9.244, 7.544], [7.289, 8.78, 1.49], [3.384, 6.008, 5.874], [9.432, 1.675, 0.576], [10.192, 0.196, 5.141], [10.277, 5.109, 5.054], [6.019, 5.244, 1.735], [3.6, 5.471, 0.74], [3.942, 2.123, 2.642], [7.473, 2.294, 9.356], [5.594, 0.548, 4.23], [1.882, 2.282, 8.071], [10.298, 0.15, 2.454], [2.537, 3.687, 4.787], [1.719, 1.114, 0.609], [7.874, 6.625, 2.931], [4.004, 5.195, 3.34], [4.48, 7.5, 2.077], [3.765, 7.024, 8.149], [1.199, 6.485, 10.204], [0.676, 2.598, 2.682], [6.42, 6.951, 7.426], [4.038, 2.247, 9.504], [1.441, 5.019, 2.119], [8.556, 4.36, 1.848], [7.766, 10.032, 9.548], [6.778, 2.306, 5.794], [8.796, 8.804, 3.656], [9.654, 1.005, 8.342], [7.82, 5.398, 9.154], [0.651, 7.678, 5.941], [7.348, 4.645, 6.648]], "Si": [[0.753, 7.983, 0.412], [8.626, 1.167, 9.552], [7.384, 5.129, 2.629], [0.446, 1.433, 1.565], [3.721, 4.753, 4.88], [2.952, 5.763, 7.455], [6.983, 0.855, 5.03], [2.836, 3.2, 8.968], [5.255, 7.801, 8.198], [6.612, 3.891, 5.462], [0.179, 6.154, 6.244], [4.548, 5.897, 1.961], [9.387, 10.306, 3.775], [3.19, 8.47, 2.432], [4.111, 0.826, 3.617], [8.458, 7.991, 2.304], [7.656, 5.869, 7.663], [1.965, 5.285, 0.636], [6.549, 9.312, 0.168]]}}, "structure_relaxed_by_dft": {"cubic_cell_side_angstrom": 10.31, "positions_angstrom": {"La": [[5.73, 1.106, 8.203], [2.799, 8.759, 5.993], [1.268, 1.91, 5.932], [9.504, 9.19, 7.093]], "Mg": [[1.21, 0.492, 9.008], [3.798, 1.083, 0.883], [10.173, 4.481, 3.14], [8.068, 3.929, 10.273], [2.46, 3.428, 2.806]], "O": [[5.899, 8.016, 9.729], [5.01, 3.949, 5.476], [8.055, 0.96, 3.783], [9.075, 6.528, 7.092], [3.016, 0.702, 4.856], [2.107, 8.44, 1.259], [2.637, 8.1, 3.876], [1.37, 5.684, 7.335], [1.478, 10.128, 7.15], [0.47, 8.973, 9.514], [9.78, 7.748, 1.378], [3.827, 9.992, 2.477], [1.883, 3.904, 10.118], [7.121, 4.382, 3.992], [7.326, 10.236, 6.257], [5.447, 0.157, 0.174], [3.52, 4.369, 8.085], [4.887, 9.262, 7.617], [7.318, 8.817, 1.51], [3.472, 5.961, 5.876], [9.431, 1.677, 0.567], [10.128, 0.256, 5.143], [10.239, 5.1, 5.061], [6.026, 5.282, 1.699], [3.596, 5.484, 0.756], [3.901, 2.124, 2.647], [7.492, 2.286, 9.329], [5.533, 0.63, 4.31], [1.909, 2.245, 8.113], [10.294, 0.145, 2.443], [2.507, 3.682, 4.77], [1.723, 1.101, 0.617], [7.902, 6.63, 2.909], [4.027, 5.188, 3.345], [4.495, 7.51, 2.109], [3.796, 7.003, 8.143], [1.197, 6.473, 10.195], [0.652, 2.608, 2.657], [6.457, 7.017, 7.447], [4.056, 2.265, 9.563], [1.447, 5.048, 2.146], [8.54, 4.356, 1.823], [7.754, 10.02, 9.526], [6.93, 2.342, 5.752], [8.841, 8.781, 3.678], [9.661, 0.992, 8.337], [7.813, 5.38, 9.136], [0.635, 7.689, 5.928], [7.28, 4.697, 6.626]], "Si": [[0.781, 7.979, 0.41], [8.634, 1.152, 9.544], [7.378, 5.15, 2.594], [0.444, 1.43, 1.558], [3.726, 4.707, 4.866], [2.991, 5.742, 7.439], [6.983, 0.872, 5.01], [2.841, 3.184, 9.008], [5.268, 7.816, 8.235], [6.615, 3.895, 5.434], [0.177, 6.166, 6.228], [4.555, 5.91, 1.974], [9.376, 10.306, 3.759], [3.195, 8.468, 2.459], [4.067, 0.851, 3.641], [8.489, 8.003, 2.305], [7.654, 5.887, 7.66], [1.966, 5.291, 0.659], [6.556, 9.304, 0.178]]}}, "run_times": ["a learned potential's quench at 7 K/ps in LAMMPS, 4 melts to a run, 4 runs (400 atoms): 4,060 to 4,275 s each on 4 vCPUs (AMD EPYC).", "a learned potential's quench of 6 small cells in LAMMPS (77 atoms): 297 s on 4 vCPUs (AMD EPYC).", "r²SCAN relaxation, 6 runs (77 to 82 atoms): 37 to 108 s each on 16 vCPUs (AMD EPYC, Intel Xeon).", "r²SCAN single point, 6 runs (77 to 82 atoms): 7 to 16 s each on 16 vCPUs (Intel Xeon).", "HSE06 single point, 6 runs (77 to 82 atoms): 15 to 29 s each on 16 vCPUs (Intel Xeon)."]}